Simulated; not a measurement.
{"property": "nucleation of a metal on a surface: a small cluster", "metal": "Ru", "atoms": 3, "substrate": "Si₀.₅Ge₀.₅(100)-(2×1), with one H on each dimer atom", "series": ["Ru clusters on Si₀.₅Ge₀.₅(100)-(2×1), with one H on each dimer atom, by the number of atoms", "Clusters of 3 atoms on Si₀.₅Ge₀.₅(100)-(2×1), with one H on each dimer atom, by the metal", "Clusters of 3 Ru atoms, by the substrate"], "slab": "The slab was cut from the bulk crystal, with 7 atomic layers and an H-capped back. The lowest 2 layers and their H are held. Its cell has 80 atoms. The alloy is one random arrangement, with each layer half Ge and every dimer Si–Ge, whereas Ge gathers at a real face.", "method": "Plane-wave PAW DFT, with a dipole correction, a 2×2 k-mesh shifted off Γ and 0.03 eV of Gaussian smearing, from which the energies are extrapolated to none. r²SCAN+rVV10 (cutoff 510 eV) chose the structures. PBEsol (510 eV) and rev-vdW-DF2 (510 eV) relaxed those again wherever they give a value, with no wider search. All are on r²SCAN+rVV10's lattice. In the DFT code each final energy had a search for lower electronic states with collinear spins, which doesn't try every magnetic order. There is no spin–orbit, zero-point or thermal term, and no vibrations were calculated. The free atom is in each method's lowest state, which needn't be the real atom's.", "search": "The learned potentials PET-MAD-S v1.6.0 and PET-OMat-S v1.0.0 (with D3) and a third one relaxed 530 random, grown and altered starts, and any that split or came within 4.3 Å of its periodic image was dropped. r²SCAN+rVV10 at 450 eV on a 1×1 k-mesh shifted off Γ began to relax 9 of their low structures, and went on with 3, of which 2 had the full settings. A potential also chose some of the relaxations' steps, but every structure here ends on DFT's own forces (at most 0.06 eV/Å, or 0.08 in the other relaxed methods).", "definitions": "On the learned potentials most of this metal's clusters break bonds of this surface, so flat and heaped ones aren't compared. The energies are of the lowest structure that was met by relaxing clusters onto the surface, and include any reaction, so the binding against free atoms is only a lower bound. A positive binding is a gain.", "known_errors": "This method missed our own marks against measurements. In r²SCAN+rVV10, dimers' binding on metals had a median error of 47% (0.09 eV; always guessing the measured median gives 34%), too strong in 6 of 14, with the right sign in 10 of 11 changes over 0.1 eV. Lone atoms' binding, nearly all on metals, had a median error of 26% (0.53 eV; always guessing the measured median gives 15%), too strong in 21 of 26, with the right sign in 48 of 62 changes over 0.1 eV. Whether the flat cluster of six is the lower gave the observed wetting in 50 of 59 pairs, and wrongly said 'wets' in 9 and 'does not wet' in 0, while guessing that metals alone are wetted gets 50. No nitride, silica or passivated face was among these. A search of twice the effort from another seed, on 5 random pairs of this sort, ended over 0.1 eV lower for 3 of 10 structures and as much higher for 1 (by at most 0.6 eV, or 4% of that one's binding against free atoms).", "doubts": ["Some of these results are doubtful; see the notes after them."], "energies_eV": {"energy per atom over the bulk metal": {"r²SCAN+rVV10": 1.57, "PBEsol": 1.4, "rev-vdW-DF2": 1.46}, "binding per atom, against free atoms": {"r²SCAN+rVV10": 5.1, "PBEsol": 6.36, "rev-vdW-DF2": 5.7}}, "structures_in_r²SCAN+rVV10": {"surface_cell_ang": [[11.07, 0.0], [0.0, 11.07]], "lowest": {"shape": "planar", "distances_between_neighbours_ang": [2.5, 2.72, 2.8], "each_atom's_nearest_in_the_slab_ang": ["Si 2.37, Si 2.40, Si 2.43, Si 2.57, Si 2.61, Ge 2.66", "H 1.74, Ge 2.26, Ge 2.42", "H 1.58, H 1.80, Si 2.28, Si 2.32, Ge 2.48"], "heights_over_the_clean_slab's_highest_atom_but_H_ang": [-1.46, 0.12, 0.49], "slab_bonds_parted": {"Ge–Ge": 1, "Ge–H": 3, "H–Si": 2, "Si–Si": 1}, "largest_move_of_a_slab_atom_but_H_ang": 0.86, "bader_charge_e": -1.21, "atoms'_Hirshfeld_moments_muB": [0.0, 0.0, 0.0], "moment_of_the_cell_muB": 0.0, "highest_filled_and_lowest_empty_level_on_the_mesh_from_the_vacuum_eV": [-4.88, -4.41], "binding_within_the_cluster_lifted_off_and_frozen_eV": 5.43, "binding_of_that_frozen_cluster_to_the_slab_eV": 9.86, "distance_to_its_periodic_image_ang": 8.3, "atoms_from_its_middle_ang": ["Ru 0.88 0.07 -1.18", "Ru -0.58 1.34 0.40", "Ru -0.30 -1.41 0.78"], "nearest_slab_atoms_ang": ["H 0.60 -2.08 1.90", "H -0.52 0.14 1.66", "Ge -1.97 3.02 1.00", "Si 0.15 -2.24 -1.30", "Si 1.99 -1.05 0.62", "Si 3.12 0.82 -1.11", "Ge -2.56 0.69 -0.81", "Ge -0.76 -3.84 0.58", "Si 1.66 2.25 -2.27", "Ge 0.12 3.51 -0.87", "Si 0.26 0.71 -3.64", "Ge -1.34 -0.70 -2.43", "H 2.59 -0.40 1.83"]}}, "lone_adatom": {"in_r²SCAN+rVV10": {"each_atom's_nearest_in_the_slab_ang": ["Si 2.33, Ge 2.56, Si 2.58, Si 2.63"], "heights_over_the_clean_slab's_highest_atom_but_H_ang": [-1.27], "largest_move_of_a_slab_atom_but_H_ang": 0.12, "bader_charge_e": -0.26, "atoms'_Hirshfeld_moments_muB": [1.4], "moment_of_the_cell_muB": 2.0, "highest_filled_and_lowest_empty_level_on_the_mesh_from_the_vacuum_eV": [-4.7, -3.94]}}, "free_atom's_unpaired_electrons": {"r²SCAN+rVV10": 4.0, "PBEsol": 4.0, "rev-vdW-DF2": 4.0, "HSE06+D3(BJ)": 4.0}, "bulk_metal_cohesive_energy_eV": {"r²SCAN+rVV10": 6.67, "PBEsol": 7.77, "rev-vdW-DF2": 7.16}, "clean_slab_in_r²SCAN+rVV10": {"band_edges_from_the_vacuum_on_a_2x2_mesh_through_Gamma_eV": [-5.02, -3.58]}, "other_runs": "Those of the lone adatom, the clean slab and the other references are in this pair's record of two atoms, and each smaller cluster's in its own.", "notes_on_the_results": {"doubts": ["The lone adatom lies 1.3 Å below the slab's highest atom but H, and so in the surface or a hollow of it.", "An atom of the lowest cluster of 2 lies 1.7 Å below the slab's highest atom but H, and so in the surface or a hollow of it.", "Under the lowest cluster, a slab atom over 4.5 Å away moved by 4.3 Å, so its energy may include a change of the surface itself.", "An atom of the lowest cluster lies 1.5 Å below the slab's highest atom but H, and so in the surface or a hollow of it.", "Where a surface reacts, a wider search often finds a lower lone adatom, and this one has had none. So no binding of a lone adatom, or against one, is given.", "On the learned potentials, bonds of the slab parted under 100% of the clusters of four that were let down on it. Such structures are many, so a lower one may well have been missed, for the lone adatom too."]}, "run_times": ["relaxations with a learned potential, and not DFT, 2 runs (83 atoms): 7 to 9 s each on one shared H100.", "search for a cluster's structures on the learned potential PET-MAD-S v1.6.0 (83 atoms): 1,480 s on 8 vCPUs (AMD EPYC).", "search for a cluster's structures on the learned potential PET-OMat-S v1.0.0 (83 atoms): 1,444 s on 8 vCPUs (AMD EPYC).", "r²SCAN+rVV10 points of a first look at a cluster, in the DFT code, 6 runs (83 atoms): 173 to 622 s each on 8 vCPUs (AMD EPYC, AMD EPYC 9755, Intel Xeon).", "r²SCAN+rVV10 points of a first look at a cluster (first steps chosen on PET-MAD-S v1.6.0, corrected to them), in the DFT code (83 atoms): 253 s on 8 vCPUs (Intel Xeon).", "r²SCAN+rVV10 points of a first look at a cluster (first steps chosen on PET-OMat-S v1.0.0, corrected to them), in the DFT code, 2 runs (83 atoms): 286 to 598 s each on 8 vCPUs (AMD EPYC, Intel Xeon).", "r²SCAN+rVV10 points that relax a cluster (first steps chosen on PET-OMat-S v1.0.0, corrected to them), in the DFT code, 2 runs (83 atoms): 122 to 275 s each on 8 vCPUs (Intel Xeon).", "r²SCAN+rVV10 points that relax a cluster (first steps chosen on PET-MAD-S v1.6.0, corrected to them), in the DFT code (83 atoms): 874 s on 8 vCPUs (Intel Xeon).", "r²SCAN+rVV10 points that relax a cluster, with the search for lower states (first steps chosen on PET-MAD-S v1.6.0, corrected to them), in the DFT code (83 atoms): 803 s on 16 vCPUs (AMD EPYC).", "r²SCAN+rVV10 points that relax a cluster, with the search for lower states (first steps chosen on PET-OMat-S v1.0.0, corrected to them), in the DFT code (83 atoms): 754 s on 16 vCPUs (Intel Xeon).", "PBEsol points that relax a cluster, with the search for lower states (first steps chosen on PET-OMat-S v1.0.0, corrected to them), in the DFT code (83 atoms): 403 s on 16 vCPUs (Intel Xeon).", "rev-vdW-DF2 points that relax a cluster, with the search for lower states (first steps chosen on PET-OMat-S v1.0.0, corrected to them), in the DFT code (83 atoms): 143 s on 16 vCPUs (AMD EPYC).", "r²SCAN+rVV10 single points of a cluster lifted off its slab, with the search for lower states, in the DFT code (3 atoms): 524 s on 8 vCPUs (AMD EPYC 9755)."]}